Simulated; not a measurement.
{"property": "how strain changes a point defect's energies", "host": "monoclinic HfO2", "formula": "HfO2", "defect": "S on a site of O paired with Si on a site of Hf", "symbol": "S_O–Si_Hf", "method": "Plane-wave PAW DFT, in a supercell of 144 sites with one k-point away from Γ, Gaussian smearing of 0.01 eV and no symmetry, at 0 K and without vibrations, dispersion or spin–orbit coupling. Each charge starts from its own lowest site, structure and spin, which a search of many sites, rebonded shapes and random moves had found in r²SCAN and HSE06, without strain and with an older build. HSE06 relaxed the atoms to 0.005 eV/Å without strain, and to 0.01 at each strain of the series. DD-r²SCAN and r²SCAN each moved the atoms again, without strain. Each method has its own lattice and elastic constants, and its cutoff's middle is 510 eV in HSE06, 570 eV in DD-r²SCAN and 570 eV in r²SCAN. DD-r²SCAN is a dielectric-dependent global hybrid on r²SCAN, whose 22.0% of exact exchange is the inverse of r²SCAN's optical permittivity. Each relaxed cell was searched for lower electronic states. A strained one starts from the unstrained structure and magnetic order, so another form may come lower under strain. Dipoles come from the stress less the perfect supercell's, averaged over the defect's own symmetry.", "known_error": "Against measurements, and as a share of their mean size, HSE06 missed the volumes of 12 dopants in Si, Ge, GaAs and diamond by 20% on average, the pressure shifts of 16 levels in Si, Ge, GaAs and InP by 19%, and the traceless dipoles of 6 defects in Si and diamond by 26%, with every clear sign right. Most of those levels' shifts are largely the band's own. No other host was checked, and so no oxide or nitride.", "definitions": "Strain and stress are positive in tension. The conventional cell's a lies along x and its b in the plane of x and y, and tensors are listed as xx, yy, zz, yz, xz and xy. The elastic dipole is minus the formation energy's slope in the strain, with the atoms' chemical potentials fixed. The relaxation volume is that energy's slope in the pressure, where 1 Å³ is 6.24 meV/GPa. It's the crystal's change of volume at a fixed number of sites. An atom's listed neighbours are only its nearest, and may leave out bonds that are over about a tenth longer. Under biaxial strain the crystal is a film on the named plane with a free face, and under uniaxial stress a bar along the named direction with free sides, both by linear elasticity. The values hold only for the printed form and its copies under the host's symmetry. Any form on an unlike site or along an unlike bond wasn't strained, though it can lie close in energy and have slopes of the other sign.", "notes": ["By the search it can also take the charge -2, +4 and +8, at which it wasn't strained."], "host_crystal": {"space_group": "P2_1/c", "a_b_c_Å": {"HSE06": [5.127, 5.174, 5.302], "DD-r²SCAN": [5.102, 5.164, 5.274], "r²SCAN": [5.113, 5.182, 5.295]}, "β_in_HSE06_degrees": 99.6, "volume_per_atom_Å3": {"HSE06": 11.56, "DD-r²SCAN": 11.42, "r²SCAN": 11.53}, "bulk_modulus_GPa": {"HSE06": 209, "DD-r²SCAN": 202, "r²SCAN": 195}, "elastic_constants_in_HSE06_GPa": {"C11": 358, "C12": 180, "C13": 107, "C15": 45, "C22": 421, "C23": 174, "C25": -9, "C33": 305, "C35": 2, "C44": 97, "C46": -11, "C55": 101, "C66": 141}, "band_gap_eV": {"HSE06": 5.72, "DD-r²SCAN": 6.59, "r²SCAN": 4.59}, "gap_under_pressure_meV_per_GPa": {"HSE06": 0.4, "DD-r²SCAN": 7.8, "r²SCAN": 5.4}}, "states": [{"charge": 0, "net_spin_μB": 0, "structure_in_HSE06": {"point_group_within_0.1_Å": "1", "in_words": "One Si has 4 O at 1.66 to 1.83 Å and 1 S at 2.20 Å, and lies 0.58 Å from a site of Hf, which in the perfect crystal has 7 neighbours at a mean 2.15 Å. One S has 1 Si at 2.20 Å and 3 Hf at 2.51 to 2.61 Å, and lies 0.48 Å from a site of O, which in the perfect crystal has 4 neighbours at a mean 2.20 Å. The host's other largest moves are O by 0.49 Å and O by 0.44 Å.", "nearest_atoms_Å": ["Si 0.42 0.68 0.75", "S -0.44 -0.68 -0.74", "O 1.10 1.87 -0.20", "O 0.87 1.11 2.32", "O 1.72 -0.52 0.80", "O -1.18 1.42 1.23", "Hf -1.84 0.09 -2.67", "Hf -2.27 -2.18 0.10", "Hf 0.49 -2.64 -2.21", "O -1.33 1.76 -1.50"]}, "Bader_charges_and_volumes_in_HSE06": "Si +3.22 e and 3.1 Å³; S -1.26 e and 20.4 Å³; the perfect host's Hf +2.77 e and 9.8 Å³; the perfect host's O -1.39 e and 12.5 Å³", "elastic_dipole_eV": {"HSE06": [9.2, 5.3, 15.4, -1.8, 4.6, -2.2], "DD-r²SCAN": [10.0, 5.3, 16.7, -1.7, 4.8, -2.6], "r²SCAN": [10.0, 5.4, 16.1, -1.7, 4.7, -2.6]}, "relaxation_volume_Å3": {"HSE06": 8.3, "DD-r²SCAN": 9.6, "r²SCAN": 9.7}, "slopes_of_the_formation_energy": {"meV_per_%_of_biaxial_strain": {"(0 0 1)": {"HSE06": 12, "DD-r²SCAN": 21, "r²SCAN": 14}}, "meV_per_%_of_strain_under_uniaxial_stress": {"[1 0 0]": {"HSE06": -30, "DD-r²SCAN": -42, "r²SCAN": -41}}}}], "agreement_of_the_methods": "Each of the defect's volumes and slopes has 3 methods. Of the 3 that aren't close to zero, they agree on every sign, and their range is a median 29% of the largest size.", "series_in_HSE06": {"hydrostatic_pressure": {"volume_change_%": [-1.5, 0.0, 1.5], "pressure_GPa": [3.05, 0.0, -3.16], "band_gap_eV": [5.732, 5.718, 5.723], "charge_0": {"change_in_formation_energy_meV": [164, 0, -166], "mean_distance_from_Si_to_its_4_nearest_O_Å": [1.739, 1.74, 1.74], "mean_distance_from_S_to_its_1_nearest_Si_Å": [2.183, 2.198, 2.215]}}, "biaxial_strain_on_(0 0 1)": {"strain_%": [-2.0, -1.0, 0.0, 1.0, 2.0], "stress_GPa": [-8.91, -4.41, 0.0, 4.24, 8.28], "volume_change_per_unit_strain": 1.08, "band_gap_eV": [5.882, 5.782, 5.718, 5.67, 5.63], "charge_0": {"change_in_formation_energy_meV": [-115, -35, 0, -10, -63], "mean_distance_from_Si_to_its_4_nearest_O_Å": [1.727, 1.734, 1.74, 1.745, 1.75], "mean_distance_from_S_to_its_1_nearest_Si_Å": [2.188, 2.193, 2.198, 2.204, 2.209]}}, "uniaxial_stress_along_[1 0 0]": {"strain_%": [-1.0, 0.0, 1.0], "stress_GPa": [-2.48, 0.0, 2.59], "volume_change_per_unit_strain": 0.49, "band_gap_eV": [5.737, 5.718, 5.7], "charge_0": {"change_in_formation_energy_meV": [29, 0, -33], "mean_distance_from_Si_to_its_4_nearest_O_Å": [1.739, 1.74, 1.74], "mean_distance_from_S_to_its_1_nearest_Si_Å": [2.198, 2.198, 2.199]}}}, "run_times": ["HSE06 relaxation and search for lower states of the perfect supercell, in the DFT code (144 atoms): 42 s on one H200.", "HSE06 relaxation and search for lower states, in the DFT code (144 atoms): 55 s on one H100.", "HSE06 relaxations and searches for lower states under strain of the perfect supercell, in the DFT code, 2 runs (144 atoms): 76 to 92 s each on one H200.", "HSE06 relaxations and searches for lower states under strain of the perfect supercell, in the DFT code (144 atoms): 138 s on one H100.", "HSE06 relaxations and searches for lower states under strain, in the DFT code (144 atoms): 284 s on one H100.", "DD-r²SCAN relaxation and search for lower states of the perfect supercell, in the DFT code (144 atoms): 56 s on one H200.", "DD-r²SCAN relaxation and search for lower states, in the DFT code (144 atoms): 59 s on one H100.", "r²SCAN relaxation and search for lower states of the perfect supercell, in the DFT code (144 atoms): 178 s on 16 vCPUs (AMD EPYC).", "r²SCAN relaxation and search for lower states, in the DFT code (144 atoms): 291 s on 16 vCPUs (Intel Xeon 6975P-C)."]}